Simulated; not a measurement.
{"material": "Fm-3m Co₂MnSn(110) on F-43m BAs(110)", "family": "metals on semiconductors and insulators", "design": {"substrate": "BAs", "film": "Co2MnSn", "fit": 1}, "method": "One abrupt interface between two stoichiometric slabs in vacuum, at 0 K, with the film strained to the substrate. Indices are on the axes of each space group's standard setting. Each crystal was relaxed beforehand in r²SCAN+rVV10 in VASP. The learned potential PET-MAD ranked its faces and endings, and with D3 chose the arrangement, and but for magnetic metals and some other magnets set the film's thinning and inner displacements and each slab's far face, which DFT holds as they are. r²SCAN+rVV10 in our DFT code (PAW, 480 eV, dipole correction) relaxed up to 6 Å on each side of the interface, and the same atoms of each slab alone, for up to three pairs of endings. The values are those of the pair with the highest work of separation less the cost of its two cuts, which is the potential's less what the bare slabs gain in DFT. Band edges are those of the unstrained bulk crystals in HSE06, plus any spin–orbit shift from r²SCAN in VASP, lined up by the atoms' potentials in each slab's middle, and followed to the interface along any field there.", "check_against_measurements": {"summary": "The barriers were compared with published measurements on 249 pairs, whatever face was measured and with a pair's two barriers related by its measured gap, and were 0.45 eV off for electrons and 0.53 for holes (root mean square), with the largest misses on wide gaps. Their differences between two substrates under one metal beat predicting none, though for electrons only narrowly without the gaps of over 5 eV, but those between two metals on one substrate didn't: they were 0.44 eV off against 0.38, though 70% of those measured at 0.2 eV or more had the right sign. The works were compared with those of 62 pairs, mostly from liquid drops on ceramics or glass and then raised by 28% (the median by which the solid metals' calculated surface energies exceed their liquids' measured surface tensions), and were 0.76 J/m² too high on average, most of all on nitrides, SiC and diamond, and their differences were worse than predicting none (1.04 against 0.54 J/m²). The dipole is unchecked. Where two metals' barriers were calculated to differ by 0.65 eV or more, the measured difference was typically a third of that, so a ranking of metals is the calculation's, and may not hold in real contacts. The 25 electron barriers that were calculated at 0.6 eV or less, with 1.5 eV or more for holes, were 0.5 eV too low on average. About a fifth of the library was added after this comparison: most of its magnets, ordered alloys and semimetals, every crystal of over 24 atoms, and those with Pr, Nd or a noble gas. Eleven electron barriers with those metals, seven of them Cr's, were then 0.77 eV off, or 0.43 without Cr on BN, which was 2.2 eV too low. Three more were stopped unfinished.", "properties": {"electron barrier": {"bar": "missed, with an error in a change of substrate of 0.63 eV, against a bar of 0.40 and 1.31 for predicting no change", "least_change_taken_as_resolved": "0.65 eV"}, "hole barrier": {"bar": "missed, with an error in a change of substrate of 0.80 eV, against a bar of 0.40 and 1.71 for predicting no change", "least_change_taken_as_resolved": "0.8 eV"}}, "failed": {"a barrier's change between two metals on one substrate": "an error of 0.44 eV, against a bar of 0.40 and 0.38 for predicting no change", "work of separation": "an error in a change of 1.04 J/m², against a bar of 0.45 and 0.54 for predicting no change"}}, "known_limit": "Against measurements of liquid metals on crystals with a gap, this method's works of separation did worse than predicting no change. They are those of ideal, clean faces, and can be many times the measured ones, above all on diamond, SiC and nitrides. Our DFT code often warns that a k-mesh, which is shifted off Γ, lacks the crystal's symmetry. For 107 bulk crystals with that warning, the HSE06 gaps were within 0.1 eV of VASP's. Its effect on the slabs is untested.", "warnings": ["r²SCAN often makes a magnetic metal's moments too large, as it may Co₂MnSn's.", "Nothing tests how far the two crystals would react in time, or whether this interface could be grown. Other faces, endings or oxygen contents can give very different values."], "substrate": {"formula": "BAs", "space_group": "F-43m", "lattice_lengths_A": [4.78, 4.78, 4.78], "face": "(110)", "cells_in_the_ending": 1, "outer_planes_before_relaxing": "BAs, BAs at 1.7 Å", "on_the_relaxed_bare_face": "each element's outermost atom lies at a depth of 0.0 Å for As and 0.5 Å for B", "hse06_gap_eV": 1.75, "r2scan_rvv10_gap_without_spin_orbit_coupling_eV": 1.34, "spin_orbit_coupling_included": true, "bare_ionisation_energy_eV": 5.45, "bare_electron_affinity_eV": 3.69}, "film": {"formula": "Co2MnSn", "space_group": "Fm-3m", "lattice_lengths_A": [5.935, 5.935, 5.935], "face": "(110)", "cells_in_the_ending": 1, "outer_planes_before_relaxing": "Co₂MnSn, Co₂MnSn at 2.1 Å", "on_the_relaxed_bare_face": "each element's outermost atom lies at a depth of 0.0 Å for Sn, 0.1 Å for Co and 0.3 Å for Mn", "note": "The lattice lengths are the unstrained crystal's, and the bare levels the strained film's.", "bare_work_function_eV": 4.59}, "fit": "2 cells of Co₂MnSn(110) on 3 of BAs(110), with [001] along [1-1-2], in 48.5 Å² and 132 atoms; the film is strained by −1.4% and −1.4% in the plane and +1.5% along its normal", "values": {"electron_barrier_eV": 1.26, "hole_barrier_eV": 0.5, "work_of_separation_J_per_m2": 2.06, "shortest_distance_across_A": 2.07, "interface_dipole_eV": -0.36}, "standard_errors": {}, "definitions": {"electron_barrier_eV": "The substrate's conduction edge less the Fermi level.", "hole_barrier_eV": "The Fermi level less the substrate's valence edge.", "work_of_separation_J_per_m2": "The energy to part the interface into two relaxed slabs, with the film still strained.", "shortest_distance_across_A": "The shortest distance between an atom of the substrate and one of the film.", "interface_dipole_eV": "How far joining raises the film's levels against the substrate's, from where a common vacuum level puts them."}, "search": ["the learned potential PET-MAD, with D3's dispersion, relaxed 32 placings, and has a work of separation of 2.22 J/m² for this one", "BAs ends, before relaxing and in one cell of its face, in BAs, BAs at 1.7 Å", "Co₂MnSn ends, before relaxing and in one cell of its face, in Co₂MnSn, Co₂MnSn at 2.1 Å", "the potential has no spin, and was given Ni in place of Co and Cr in place of Mn", "in the search, magnetic Co₂MnSn kept its bulk's structure throughout"], "other_endings": [], "bonding": "shortest distance across 2.07 Å (Co–B, the film's atom first); contacts within 1.17 times their covalent radii and 0.7 Å of both atoms' shortest: Co–B 4.1 per nm² at 2.07–2.09 Å, Sn–B 2.1 per nm² at 2.37 Å, Co–As 8.3 per nm² at 2.39–2.60 Å, Mn–As 4.1 per nm² at 2.48–2.57 Å, Mn–B 2.1 per nm² at 2.50 Å, Sn–As 2.1 per nm² at 3.00 Å", "magnetism": ["bulk Co₂MnSn is ferromagnetic, with 1.0 µB on Co and 3.4 µB on Mn and 5.2 µB for each formula unit, which came lowest from 10 collinear starts in VASP's r²SCAN before it was relaxed, by 96 meV for each magnetic atom; longer and non-collinear orders weren't tried, and the real crystal's may differ", "in our DFT code's spheres, which differ from VASP's, its magnetic atoms nearest the interface have 1.2 to 1.5 µB on Co and 3.4 to 3.5 µB on Mn, against 1.6 µB on Co and 3.6 µB on Mn at the bare face; inside the slab they have 1.1 µB on Co and 3.4 µB on Mn", "with spins started as in the bulk, the joined cell has 68.4 µB, and its parts 69.1"], "moments_of_the_structures_atoms_bohr_magnetons": [-0.0, -0.0, -0.0, -0.0, -0.0, -0.0, -0.0, -0.0, -0.0, -0.0, -0.0, -0.0, -0.0, -0.0, -0.0, -0.0, -0.0, -0.0, -0.0, -0.0, 0.0, -0.0, 0.0, 0.0, 0.03, 0.0, -0.01, 0.01, -0.0, -0.0, -0.0, -0.0, -0.0, -0.0, -0.0, -0.0, -0.0, -0.0, -0.0, -0.0, -0.0, -0.0, -0.0, -0.0, -0.0, -0.0, 0.0, -0.0, 0.0, 0.0, 0.0, -0.0, 0.03, 0.0, 0.08, -0.01, -0.0, -0.0, -0.0, -0.0, -0.0, -0.0, -0.0, -0.0, -0.0, -0.0, -0.0, -0.0, -0.0, -0.0, -0.0, -0.0, -0.0, -0.0, -0.0, -0.0, 0.0, -0.0, -0.0, -0.0, 0.01, -0.0, -0.04, -0.01, 1.52, 1.52, 3.69, -0.06, 1.12, 1.12, 3.36, -0.05, 1.07, 1.07, 3.35, -0.05, 1.08, 1.12, 3.33, -0.05, 1.16, 1.27, 3.41, -0.05, 1.2, 1.26, 3.42, -0.02, 1.52, 1.52, 3.69, -0.06, 1.13, 1.12, 3.37, -0.05, 1.06, 1.06, 3.36, -0.05, 1.11, 1.08, 3.33, -0.05, 1.18, 1.14, 3.43, -0.05, 1.49, 1.5, 3.53, -0.04], "structure": {"cell_A": [[3.38, 4.78, 0.0], [-6.761, 4.78, 0.0], [0.0, 0.0, 48.0]], "symbols": "B As B As B As B As B As B As B As B As B As B As B As B As B As B As B As B As B As B As B As B As B As B As B As B As B As B As B As B As B As B As B As B As B As B As B As B As B As B As B As B As B As B As Co Co Mn Sn Co Co Mn Sn Co Co Mn Sn Co Co Mn Sn Co Co Mn Sn Co Co Mn Sn Co Co Mn Sn Co Co Mn Sn Co Co Mn Sn Co Co Mn Sn Co Co Mn Sn Co Co Mn Sn", "substrate_atoms": 84, "positions_from_the_learned_potential_A": [[-1.69, 6.9, 7.12], [-3.38, 5.9, 6.6], [-3.38, 9.56, 8.42], [-5.07, 3.61, 8.44], [-1.69, 7.16, 10.14], [-3.38, 5.97, 10.12], [-3.38, 4.78, 11.82], [-1.69, 8.37, 11.82], [-1.69, 7.17, 13.51], [-3.38, 5.98, 13.51], [-3.38, 4.78, 15.2], [-5.07, 3.59, 15.2], [-1.69, 7.17, 16.89], [-3.38, 5.98, 16.89], [-3.38, 9.56, 18.58], [-5.07, 3.59, 18.58], [-1.69, 7.17, 20.27], [-3.38, 5.98, 20.27], [-3.38, 4.78, 21.96], [-5.07, 3.59, 21.96], [-1.69, 7.17, 23.65], [-3.38, 5.98, 23.65], [-3.39, 4.78, 25.35], [-1.69, 8.36, 25.33], [-1.69, 7.11, 26.97], [-3.38, 5.96, 27.08], [-3.38, 4.79, 28.83], [-1.74, 8.32, 28.61], [-5.07, 6.9, 7.12], [-0.0, 1.12, 6.6], [-0.0, 4.78, 8.42], [1.69, 3.61, 8.44], [-5.07, 7.16, 10.14], [0.0, 1.19, 10.12], [0.0, 0.0, 11.82], [1.69, 3.59, 11.82], [1.69, 2.39, 13.51], [0.0, 1.2, 13.51], [0.0, 0.0, 15.2], [1.69, 3.59, 15.2], [-5.07, 7.17, 16.89], [0.0, 1.2, 16.89], [-0.0, 4.78, 18.58], [1.69, 3.59, 18.58], [1.69, 2.39, 20.27], [0.0, 1.2, 20.27], [0.0, 0.0, 21.96], [1.69, 3.59, 21.96], [-5.07, 7.17, 23.65], [-0.0, 1.2, 23.65], [-3.39, 9.55, 25.3], [1.69, 3.58, 25.31], [-5.08, 7.13, 26.94], [-0.0, 1.21, 26.96], [-3.41, 9.47, 28.46], [1.66, 3.55, 28.6], [-1.69, 2.12, 7.12], [-0.0, 5.9, 6.6], [-3.38, 4.78, 8.42], [-1.69, 3.61, 8.44], [-1.69, 2.38, 10.14], [0.0, 5.97, 10.12], [0.0, 4.78, 11.82], [-1.69, 3.59, 11.82], [-1.69, 2.39, 13.51], [0.0, 5.98, 13.51], [0.0, 4.78, 15.2], [-1.69, 3.59, 15.2], [-1.69, 2.39, 16.89], [0.0, 5.98, 16.89], [-3.38, 4.78, 18.58], [-1.69, 3.59, 18.58], [-1.69, 2.39, 20.27], [0.0, 5.98, 20.27], [0.0, 4.78, 21.96], [-1.69, 3.59, 21.96], [-1.69, 2.39, 23.65], [-0.0, 5.98, 23.65], [0.01, 4.78, 25.35], [-1.69, 3.61, 25.32], [-1.69, 2.39, 26.98], [0.01, 5.99, 27.06], [0.03, 4.83, 28.77], [-1.59, 3.59, 28.68], [0.83, 1.42, 41.4], [2.52, 3.81, 41.4], [-1.71, 1.42, 41.4], [-0.02, 3.81, 41.4], [0.83, 5.0, 39.27], [-0.86, 2.61, 39.27], [1.67, 2.61, 39.27], [-0.02, 0.22, 39.27], [0.83, 1.42, 37.14], [2.52, 3.81, 37.14], [-1.71, 1.42, 37.14], [-0.02, 3.81, 37.14], [0.83, 5.0, 35.01], [-0.86, 2.61, 35.01], [1.67, 2.61, 35.01], [-0.02, 0.22, 35.01], [0.83, 1.42, 32.88], [2.52, 3.81, 32.88], [-1.71, 1.42, 32.88], [-0.02, 3.81, 32.88], [0.83, 5.0, 30.76], [-0.86, 2.61, 30.76], [1.67, 2.61, 30.76], [-0.02, 0.22, 30.76], [-2.55, 3.81, 41.4], [-0.86, 6.2, 41.4], [-5.09, 3.81, 41.4], [-3.4, 6.2, 41.4], [-2.55, 7.39, 39.27], [-4.24, 5.0, 39.27], [-1.71, 5.0, 39.27], [-3.4, 2.61, 39.27], [-2.55, 3.81, 37.14], [-0.86, 6.2, 37.14], [-5.09, 3.81, 37.14], [-3.4, 6.2, 37.14], [-2.55, 7.39, 35.01], [-4.24, 5.0, 35.01], [-1.71, 5.0, 35.01], [-3.4, 2.61, 35.01], [-2.55, 3.81, 32.88], [-0.86, 6.2, 32.88], [-5.09, 3.81, 32.88], [-3.4, 6.2, 32.88], [-2.55, 7.39, 30.76], [-4.24, 5.0, 30.76], [-1.71, 5.0, 30.76], [-3.4, 2.61, 30.76]], "relaxed_positions_A": [[-1.69, 6.9, 7.12], [-3.38, 5.9, 6.6], [-3.38, 9.56, 8.42], [-5.07, 3.61, 8.44], [-1.69, 7.16, 10.14], [-3.38, 5.97, 10.12], [-3.38, 4.78, 11.82], [-1.69, 8.37, 11.82], [-1.69, 7.17, 13.51], [-3.38, 5.98, 13.51], [-3.38, 4.78, 15.2], [-5.07, 3.59, 15.2], [-1.69, 7.17, 16.89], [-3.38, 5.98, 16.89], [-3.38, 9.56, 18.58], [-5.07, 3.59, 18.58], [-1.69, 7.17, 20.27], [-3.38, 5.98, 20.27], [-3.38, 4.78, 21.96], [-5.07, 3.59, 21.96], [-1.69, 7.17, 23.65], [-3.38, 5.98, 23.65], [-3.38, 4.79, 25.35], [-1.69, 8.37, 25.33], [-1.67, 7.13, 26.98], [-3.38, 5.97, 27.07], [-3.34, 4.8, 28.78], [-1.73, 8.33, 28.67], [-5.07, 6.9, 7.12], [-0.0, 1.12, 6.6], [-0.0, 4.78, 8.42], [1.69, 3.61, 8.44], [-5.07, 7.16, 10.14], [0.0, 1.19, 10.12], [0.0, 0.0, 11.82], [1.69, 3.59, 11.82], [1.69, 2.39, 13.51], [0.0, 1.2, 13.51], [0.0, 0.0, 15.2], [1.69, 3.59, 15.2], [-5.07, 7.17, 16.89], [0.0, 1.2, 16.89], [0.0, 4.78, 18.58], [1.69, 3.59, 18.58], [1.69, 2.39, 20.27], [0.0, 1.2, 20.27], [0.0, 0.0, 21.96], [1.69, 3.59, 21.96], [-5.07, 7.17, 23.65], [0.0, 1.2, 23.65], [-3.38, 9.55, 25.32], [1.69, 3.58, 25.33], [-5.08, 7.14, 26.99], [-0.01, 1.21, 27.0], [-3.39, 9.48, 28.56], [1.68, 3.56, 28.69], [-1.69, 2.12, 7.12], [-0.0, 5.9, 6.6], [-3.38, 4.78, 8.42], [-1.69, 3.61, 8.44], [-1.69, 2.38, 10.14], [0.0, 5.97, 10.12], [0.0, 4.78, 11.82], [-1.69, 3.59, 11.82], [-1.69, 2.39, 13.51], [0.0, 5.98, 13.51], [0.0, 4.78, 15.2], [-1.69, 3.59, 15.2], [-1.69, 2.39, 16.89], [0.0, 5.98, 16.89], [-3.38, 4.78, 18.58], [-1.69, 3.59, 18.58], [-1.69, 2.39, 20.27], [0.0, 5.98, 20.27], [0.0, 4.78, 21.96], [-1.69, 3.59, 21.96], [-1.69, 2.39, 23.65], [0.0, 5.98, 23.65], [0.0, 4.78, 25.34], [-1.69, 3.6, 25.33], [-1.7, 2.37, 26.97], [0.01, 5.97, 27.04], [-0.0, 4.8, 28.72], [-1.64, 3.57, 28.66], [0.72, 1.36, 41.44], [2.41, 3.75, 41.44], [-1.82, 1.36, 41.44], [-0.13, 3.75, 41.44], [0.72, 4.95, 39.31], [-0.97, 2.56, 39.31], [1.56, 2.56, 39.31], [-0.13, 0.17, 39.31], [0.72, 1.36, 37.18], [2.41, 3.75, 37.18], [-1.82, 1.36, 37.18], [-0.13, 3.75, 37.18], [0.7, 4.95, 35.06], [-0.97, 2.56, 35.06], [1.56, 2.56, 35.07], [-0.13, 0.16, 35.08], [0.72, 1.37, 32.98], [2.41, 3.76, 32.93], [-1.83, 1.36, 32.98], [-0.14, 3.76, 32.95], [0.62, 4.83, 30.7], [-1.02, 2.65, 30.77], [1.57, 2.52, 30.94], [-0.18, 0.31, 30.89], [-2.66, 3.75, 41.44], [-0.97, 6.14, 41.44], [-5.2, 3.75, 41.44], [-3.51, 6.14, 41.44], [-2.66, 7.34, 39.31], [-4.35, 4.95, 39.31], [-1.82, 4.95, 39.31], [-3.51, 2.56, 39.31], [-2.66, 3.75, 37.18], [-0.97, 6.14, 37.18], [-5.2, 3.75, 37.18], [-3.51, 6.14, 37.18], [-2.67, 7.33, 35.04], [-4.35, 4.96, 35.04], [-1.83, 4.94, 35.07], [-3.52, 2.57, 35.07], [-2.68, 3.76, 32.93], [-1.0, 6.13, 32.99], [-5.21, 3.76, 32.93], [-3.51, 6.14, 32.91], [-2.64, 7.4, 30.72], [-4.34, 4.9, 30.61], [-1.85, 5.0, 30.78], [-3.48, 2.42, 30.93]], "largest_force_eV_per_A": 0.074}, "run_times": ["structure search with the learned potential PET-MAD and D3 (132 atoms): 241 s on 16 vCPUs (AMD EPYC).", "r²SCAN+rVV10 potentials and edges of a bulk crystal in our DFT code (2 atoms): 4 s on 16 vCPUs (AMD EPYC).", "HSE06 band edges of a bulk crystal in our DFT code (2 atoms): 8 s on 16 vCPUs (Intel Xeon).", "r²SCAN+rVV10 relaxation of a slab in our DFT code, 3 runs (48 to 132 atoms): 59 to 3,542 s each on 16 vCPUs (AMD EPYC, Intel Xeon).", "r²SCAN+rVV10 single point of a slab in our DFT code (132 atoms): 905 s on 60 vCPUs (Intel Xeon).", "r²SCAN+rVV10 single point of a slab in our DFT code, 2 runs (48 to 84 atoms): 80 to 142 s each on 16 vCPUs (AMD EPYC, Intel Xeon)."]}